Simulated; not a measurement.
{"formula": "Fe9Ge", "space_group": "C2/m", "property": "magnetic ground state among collinear orders", "method": {"name": "r²SCAN", "program": "dft", "known_error": "On metals of V to Ni other than oxides and halides in our tests, it told rightly whether a magnet has a net moment or is an antiferromagnet in 82 of 96, made strong magnets' net moments 14% too large on average, and gave moments to 13 of 22 that have no magnetic order. Its competing phases and elements may have used one too. Put on one zero, their energies agreed within 0.13 meV per atom in nine of ten, but about one magnetic run in fifty ended in another state."}, "notes": ["The moments are spins alone, and a site's is that within a sphere whose radius is about 0.4 of its atom's shortest bond.", "A label such as Fe1 counts that element's sites, in the structure's order.", "Moments that are too large can reverse the polarisation's sign, as they do in iron.", "In our tests r²SCAN made most magnetic metals' net moments too large, a few by over half. A weak moment can be several times too large, and even a large one may not be real."], "caution": "Some of these results are doubtful; see the notes after them.", "values": {"magnetic_order": "ferromagnetic", "kind_of_order_is_decided_in_this_method": true, "net_moment_μB_per_formula_unit": 22.93, "magnetisation_T": 2.26, "site_moments_μB": {"Fe1": 2.63, "Fe2": 2.71, "Fe3": 2.74, "Fe4": 2.61, "Fe5": 2.7, "Ge": -0.11}, "spin_polarisation_at_fermi_level_percent": -18, "list_of_orders": [{"order": "parallel spins", "energy_meV_per_magnetic_atom": 0}, {"order": "spins opposed in none of the Fe2–Fe4 pairs at 2.45 Å, none of the Fe2–Fe3 pairs at 2.48 Å, all of the Fe1–Fe2 pairs at 2.48 Å and none of the Fe2–Fe4 pairs at 2.48 Å", "energy_meV_per_magnetic_atom": 124}, {"order": "spins opposed in none of the Fe2–Fe4 pairs at 2.45 Å, none of the Fe2–Fe3 pairs at 2.48 Å, none of the Fe1–Fe2 pairs at 2.48 Å and all of the Fe2–Fe4 pairs at 2.48 Å", "energy_meV_per_magnetic_atom": 125}, {"order": "spins opposed in all of the Fe2–Fe4 pairs at 2.45 Å, none of the Fe2–Fe3 pairs at 2.48 Å, none of the Fe1–Fe2 pairs at 2.48 Å and none of the Fe2–Fe4 pairs at 2.48 Å", "energy_meV_per_magnetic_atom": 201}]}, "structure": {"cell": {"a": 12.191, "b": 4.045, "c": 4.975, "beta": 105.83}, "sites": [["Fe", "2a", 0, 0, 0], ["Fe", "4i", 0.1991, 0, 0.3002], ["Fe", "4i", 0.2025, 0, 0.8045], ["Fe", "4i", 0.3975, 0, 0.6063], ["Fe", "4i", 0.4013, 0, 0.1068], ["Ge", "2c", 0, 0, 0.5]], "relaxed_in": "r²SCAN", "starting_structure": "a guess, made by putting other elements into another crystal's structure, and relaxing or resizing it with learned potentials"}, "ground_state": {"method": "r²SCAN", "program": "dft", "energy_above_hull_meV_per_atom": 0}, "notes_on_the_results": {"notes": ["By their coarse meshes of k-points, the list's energies can be several meV off.", "The polarisation is averaged over about 0.1 eV, and is negative since it favours the minority spin.", "This is the lowest state found from 45 collinear starts. The list's distances and energies, per Fe, are from rougher runs with fewer k-points, on the structure relaxed from parallel spins. With the two compared states relaxed and with the full k-points, the best other state lies 117 meV per Fe higher. The list leaves out further states, from +150 up."]}}